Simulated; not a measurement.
{"material": "Pna2₁ ZnGeN₂(100) on P2₁/c HfO₂(10-1)", "family": "junctions of semiconductors and insulators", "design": {"substrate": "HfO2", "film": "ZnGeN2", "fit": 1}, "method": "One abrupt interface between two stoichiometric slabs in vacuum, at 0 K, with the film strained to the substrate. Indices are on the axes of each space group's standard setting. Each crystal was relaxed beforehand in r²SCAN+rVV10 in VASP. The learned potential PET-MAD ranked its faces and endings, and with D3 chose the arrangement, and but for magnetic metals and some other magnets set the film's thinning and inner displacements and each slab's far face, which DFT holds as they are. r²SCAN+rVV10 in our DFT code (PAW, 480 eV, dipole correction) relaxed up to 6 Å on each side of the interface, and the same atoms of each slab alone, for up to three pairs of endings. The values are those of the pair with the highest work of separation less the cost of its two cuts, which is the potential's less what the bare slabs gain in DFT. Band edges are those of the unstrained bulk crystals in HSE06, plus any spin–orbit shift from r²SCAN in VASP, lined up by the atoms' potentials in each slab's middle, and followed to the interface along any field there.", "check_against_measurements": {"summary": "The valence offsets were compared with published measurements on 103 pairs, whatever face was measured, and the conduction offsets on 40, many of them derived from measured gaps. They were 0.91 and 0.93 eV off (root mean square). Half of the valence offsets were within 0.38 eV, but 19 missed by over 1 eV, and the worst by 3.9 eV. Sorted afterwards, those with a face that is said to be made neutral by a partly filled plane, or with a warning of a field, did no better than predicting no change, and those with a gap of over 6 eV were about 1.2 eV off. The work and the dipole are unchecked. About a fifth of the library was added after this comparison: most of its magnets, ordered alloys and semimetals, every crystal of over 24 atoms, and those with Pr, Nd or a noble gas.", "properties": {"valence offset": {"bar": "missed, with a mean error in a change of 0.92 eV, against a bar of 0.35 and 1.76 for predicting no change", "least_change_taken_as_resolved": "0.95 eV"}, "conduction offset": {"bar": "missed, with a mean error in a change of 0.70 eV, against a bar of 0.35 and 1.42 for predicting no change", "least_change_taken_as_resolved": "0.95 eV"}}}, "warnings": ["Nothing tests how far the two crystals would react in time, or whether this interface could be grown. Other faces, endings or oxygen contents can give very different values."], "caution": "Some of these results are doubtful; see the notes after them.", "substrate": {"formula": "HfO2", "space_group": "P2_1/c", "lattice_lengths_A": [5.093, 5.17, 5.267], "face": "(10-1)", "cells_in_the_ending": 1, "outer_planes_before_relaxing": "O, HfO at 0.7 Å, HfO at 1.1 Å, O₂ at 1.9 Å (the cut goes through a plane of O₂, and leaves it partly filled, with O)", "on_the_relaxed_bare_face": "each element's outermost atom lies at a depth of 0.0 Å for O and 1.0 Å for Hf", "hse06_gap_eV": 5.67, "r2scan_rvv10_gap_without_spin_orbit_coupling_eV": 4.57, "spin_orbit_coupling_included": true, "bare_ionisation_energy_eV": 7.58, "bare_electron_affinity_eV": 1.91}, "film": {"formula": "ZnGeN2", "space_group": "Pna2_1", "lattice_lengths_A": [5.439, 6.42, 5.182], "face": "(100)", "cells_in_the_ending": 1, "outer_planes_before_relaxing": "ZnGeN₂, ZnGeN₂ at 1.0 Å, ZnGeN₂ at 2.8 Å", "on_the_relaxed_bare_face": "each element's outermost atom lies at a depth of 0.0 Å for N, 0.3 Å for Zn and 0.4 Å for Ge", "note": "The lattice lengths are the unstrained crystal's, and the bare levels the strained film's.", "hse06_gap_eV": 3.26, "r2scan_rvv10_gap_without_spin_orbit_coupling_eV": 2.27, "spin_orbit_coupling_included": true, "bare_ionisation_energy_eV": 6.67, "bare_electron_affinity_eV": 3.41}, "fit": "1 cell of ZnGeN₂(100) on 1 of HfO₂(10-1), with [001] along [010], in 34.6 Å² and 116 atoms; the film is strained by +4.4% and −0.2% in the plane and −1.5% along its normal", "values": {"valence_offset_eV": 0.84, "conduction_offset_eV": -1.56, "work_of_separation_J_per_m2": 2.16, "shortest_distance_across_A": 1.77, "interface_dipole_eV": -0.07, "alignment": "straddling (type I), with the lower conduction edge in ZnGeN₂ and the higher valence edge in ZnGeN₂"}, "standard_errors": {}, "definitions": {"valence_offset_eV": "The film's valence edge less the substrate's.", "conduction_offset_eV": "The film's conduction edge less the substrate's.", "work_of_separation_J_per_m2": "The energy to part the interface into two relaxed slabs, with the film still strained.", "shortest_distance_across_A": "The shortest distance between an atom of the substrate and one of the film.", "interface_dipole_eV": "How far joining raises the film's levels against the substrate's, from where a common vacuum level puts them."}, "search": ["the learned potential PET-MAD, with D3's dispersion, relaxed 32 placings, and has a work of separation of 2.15 J/m² for this one", "HfO₂ ends, before relaxing and in one cell of its face, in O, HfO at 0.7 Å, HfO at 1.1 Å, O₂ at 1.9 Å (the cut goes through a plane of O₂, and leaves it partly filled, with O)", "ZnGeN₂ ends, before relaxing and in one cell of its face, in ZnGeN₂, ZnGeN₂ at 1.0 Å, ZnGeN₂ at 2.8 Å"], "other_endings": [], "bonding": "shortest distance across 1.77 Å (Ge–O, the film's atom first); contacts within 1.17 times their covalent radii and 0.7 Å of both atoms' shortest: Ge–O 2.9 per nm² at 1.77 Å, N–Hf 5.8 per nm² at 2.12–2.37 Å", "structure": {"cell_A": [[5.17, 0.0, 0.0], [0.0, 6.701, 0.0], [0.0, 0.0, 51.2]], "symbols": "O Hf O O Hf O O Hf O O Hf O O Hf O O Hf O O Hf O O Hf O O Hf O O Hf O O Hf O O Hf O O Hf O O Hf O O Hf O O Hf O O Hf O O Hf O O Hf O O Hf O N Zn Ge N N Ge Zn N N Zn Ge N N Ge Zn N N Zn Ge N N Ge Zn N N Zn Ge N N Ge Zn N N Zn Ge N N Ge Zn N N Zn Ge N N Ge Zn N N Zn Ge N N Ge Zn N", "substrate_atoms": 60, "positions_from_the_learned_potential_A": [[4.76, 5.87, 6.62], [5.0, 0.94, 7.56], [3.95, 2.89, 7.53], [1.23, 2.55, 7.74], [0.09, 4.4, 7.94], [0.97, 6.37, 8.58], [3.5, 0.72, 8.79], [2.74, 2.69, 9.23], [3.85, 4.68, 9.43], [1.33, 4.21, 9.77], [2.38, 6.15, 9.98], [1.71, 1.39, 10.51], [4.29, 2.51, 10.7], [4.95, 4.4, 11.35], [3.93, 6.39, 11.5], [1.25, 5.92, 11.77], [0.21, 1.22, 11.88], [0.85, 3.14, 12.54], [3.43, 4.24, 12.7], [2.8, 6.17, 13.34], [3.84, 1.45, 13.48], [1.33, 0.97, 13.74], [2.37, 2.94, 13.88], [1.74, 4.88, 14.51], [4.32, 5.98, 14.68], [4.96, 1.21, 15.31], [3.92, 3.19, 15.45], [1.25, 2.71, 15.71], [0.21, 4.68, 15.85], [0.85, 6.62, 16.49], [3.43, 1.02, 16.65], [2.8, 2.96, 17.29], [3.84, 4.93, 17.43], [1.33, 4.45, 17.69], [2.37, 6.43, 17.83], [1.74, 1.66, 18.46], [4.32, 2.76, 18.63], [4.96, 4.7, 19.26], [3.92, 6.67, 19.4], [1.25, 6.19, 19.66], [0.21, 1.47, 19.8], [0.85, 3.4, 20.44], [3.43, 4.5, 20.6], [2.78, 6.43, 21.24], [3.84, 1.68, 21.39], [1.31, 1.23, 21.65], [2.37, 3.2, 21.78], [1.67, 5.13, 22.36], [4.18, 6.28, 22.75], [4.96, 1.48, 23.27], [3.9, 3.37, 23.36], [1.28, 2.97, 23.61], [0.2, 4.93, 23.79], [0.94, 0.19, 24.34], [3.58, 1.36, 24.91], [2.68, 3.22, 25.26], [3.86, 5.0, 25.26], [1.36, 4.77, 25.5], [2.55, 6.45, 25.56], [1.06, 2.27, 26.21], [0.54, 1.32, 44.58], [2.42, 1.25, 44.33], [2.47, 4.54, 44.14], [0.72, 4.48, 44.33], [3.33, 2.99, 43.83], [0.04, 2.83, 43.76], [0.01, 6.32, 43.78], [3.15, 6.15, 43.61], [0.53, 2.82, 41.9], [2.56, 2.9, 41.78], [2.57, 6.29, 41.77], [0.72, 6.38, 41.73], [3.31, 1.14, 41.09], [0.02, 1.25, 41.02], [0.01, 4.59, 41.0], [3.13, 4.71, 40.93], [0.54, 1.36, 39.23], [2.58, 1.25, 39.17], [2.58, 4.6, 39.15], [0.71, 4.48, 39.07], [3.3, 3.03, 38.41], [5.16, 2.92, 38.33], [5.17, 6.27, 38.31], [3.12, 6.16, 38.25], [0.54, 2.81, 36.55], [2.58, 2.92, 36.49], [2.58, 6.27, 36.47], [0.71, 6.38, 36.39], [3.3, 1.13, 35.73], [5.16, 1.24, 35.66], [5.17, 4.6, 35.63], [3.12, 4.71, 35.57], [0.54, 1.36, 33.88], [2.58, 1.25, 33.82], [2.58, 4.6, 33.79], [0.71, 4.48, 33.71], [3.3, 3.03, 33.06], [5.16, 2.92, 32.98], [5.17, 6.27, 32.95], [3.12, 6.16, 32.89], [0.55, 2.81, 31.21], [2.59, 2.93, 31.14], [2.59, 6.27, 31.1], [0.71, 6.36, 31.04], [3.29, 1.15, 30.4], [5.16, 1.24, 30.35], [0.02, 4.56, 30.28], [3.14, 4.7, 30.19], [0.53, 1.33, 28.6], [2.58, 1.35, 28.45], [2.62, 4.64, 28.38], [0.75, 4.47, 28.35], [3.4, 3.1, 27.51], [0.11, 2.87, 27.59], [5.04, 6.24, 27.87], [3.06, 6.28, 27.6]], "relaxed_positions_A": [[4.76, 5.87, 6.62], [5.0, 0.94, 7.56], [3.95, 2.89, 7.53], [1.23, 2.55, 7.74], [0.09, 4.4, 7.94], [0.97, 6.37, 8.58], [3.5, 0.72, 8.79], [2.74, 2.69, 9.23], [3.85, 4.68, 9.43], [1.33, 4.21, 9.77], [2.38, 6.15, 9.98], [1.71, 1.39, 10.51], [4.29, 2.51, 10.7], [4.95, 4.4, 11.35], [3.93, 6.39, 11.5], [1.25, 5.92, 11.77], [0.21, 1.22, 11.88], [0.85, 3.14, 12.54], [3.43, 4.24, 12.7], [2.8, 6.17, 13.34], [3.84, 1.45, 13.48], [1.33, 0.97, 13.74], [2.37, 2.94, 13.88], [1.74, 4.88, 14.51], [4.32, 5.98, 14.68], [4.96, 1.21, 15.31], [3.92, 3.19, 15.45], [1.25, 2.71, 15.71], [0.21, 4.68, 15.85], [0.85, 6.62, 16.49], [3.43, 1.02, 16.65], [2.8, 2.96, 17.29], [3.84, 4.93, 17.43], [1.33, 4.45, 17.69], [2.37, 6.43, 17.83], [1.74, 1.66, 18.46], [4.32, 2.76, 18.63], [4.96, 4.7, 19.26], [3.92, 6.67, 19.4], [1.25, 6.19, 19.66], [0.21, 1.47, 19.8], [0.85, 3.4, 20.44], [3.43, 4.5, 20.6], [2.78, 6.44, 21.24], [3.84, 1.69, 21.39], [1.31, 1.23, 21.65], [2.38, 3.2, 21.77], [1.68, 5.13, 22.36], [4.18, 6.28, 22.74], [4.96, 1.48, 23.27], [3.9, 3.37, 23.36], [1.28, 2.97, 23.6], [0.2, 4.93, 23.78], [0.94, 0.2, 24.33], [3.58, 1.36, 24.91], [2.68, 3.23, 25.24], [3.86, 5.0, 25.26], [1.36, 4.78, 25.51], [2.55, 6.45, 25.55], [1.04, 2.28, 26.19], [0.55, 1.31, 44.58], [2.42, 1.24, 44.33], [2.47, 4.54, 44.14], [0.73, 4.48, 44.33], [3.33, 2.98, 43.83], [0.04, 2.82, 43.76], [0.01, 6.32, 43.78], [3.15, 6.15, 43.61], [0.53, 2.82, 41.9], [2.57, 2.89, 41.78], [2.57, 6.28, 41.78], [0.72, 6.37, 41.73], [3.31, 1.14, 41.09], [0.02, 1.25, 41.02], [0.01, 4.59, 41.0], [3.13, 4.7, 40.93], [0.54, 1.35, 39.23], [2.58, 1.24, 39.17], [2.58, 4.59, 39.15], [0.71, 4.48, 39.07], [3.3, 3.03, 38.41], [5.17, 2.91, 38.33], [5.17, 6.26, 38.31], [3.13, 6.15, 38.25], [0.54, 2.8, 36.55], [2.59, 2.91, 36.49], [2.58, 6.26, 36.47], [0.72, 6.38, 36.39], [3.3, 1.13, 35.73], [5.17, 1.24, 35.66], [5.17, 4.59, 35.63], [3.13, 4.7, 35.57], [0.54, 1.35, 33.88], [2.58, 1.24, 33.82], [2.58, 4.59, 33.79], [0.71, 4.48, 33.71], [3.3, 3.03, 33.06], [5.17, 2.91, 32.98], [5.17, 6.26, 32.95], [3.13, 6.15, 32.89], [0.55, 2.8, 31.21], [2.59, 2.93, 31.14], [2.58, 6.26, 31.1], [0.72, 6.36, 31.04], [3.3, 1.14, 30.4], [5.16, 1.24, 30.35], [0.02, 4.56, 30.28], [3.14, 4.69, 30.19], [0.53, 1.33, 28.59], [2.59, 1.36, 28.45], [2.62, 4.64, 28.37], [0.75, 4.46, 28.35], [3.39, 3.1, 27.5], [0.1, 2.87, 27.58], [5.05, 6.23, 27.86], [3.06, 6.28, 27.6]], "largest_force_eV_per_A": 0.054}, "notes_on_the_results": {"warnings": ["HfO₂'s bare levels, and so the dipole, are those of its partly filled plane, and may be far from a real surface's. So may the line-up, where the crystals hardly bond.", "The crystals have begun to react or mix, and the values include that. These atoms have lost at least half of their shortest bonds to their own crystal, and are bonded to the other: 1 O of HfO₂ (from Hf to Ge)."]}, "run_times": ["structure search with the learned potential PET-MAD and D3 (116 atoms): 315 s on 16 vCPUs (AMD EPYC).", "r²SCAN+rVV10 potentials and edges of a bulk crystal in our DFT code, 2 runs (12 to 16 atoms): 10 to 13 s each on 16 vCPUs (AMD EPYC).", "HSE06 band edges of a bulk crystal in our DFT code, 2 runs (12 to 16 atoms): 9 to 16 s each on 16 vCPUs (AMD EPYC).", "r²SCAN+rVV10 relaxation of a slab in our DFT code, 3 runs (56 to 116 atoms): 45 to 225 s each on 16 vCPUs (AMD EPYC).", "r²SCAN+rVV10 single point of a slab in our DFT code, 3 runs (56 to 116 atoms): 18 to 92 s each on 16 vCPUs (AMD EPYC)."]}